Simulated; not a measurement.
{"formula": "CaIn2As2O7", "space_group": "R32", "property": "effective masses", "method": {"name": "r²SCAN without spin–orbit coupling or phonons, as the bare bands' conductivity masses, averaged over each edge's carriers at 300 K", "program": "The DFT code and BoltzTraP2 26.3.1", "known_error": "We have no test on bands as narrow as its holes', whose masses depend strongly on the functional, and whose real carriers often hop as small polarons, while in our tests the electrons' masses of 12 semiconductors were 8% off HSE06's."}, "notes": ["A carrier's mass is the harmonic mean over directions.", "The distance to the next band is the least at one k-point, among the states within 0.1 eV of the edge.", "Coordinates of k are in the reciprocal axes of the conventional cell.", "The remaining notes are on the crystal's structure and ground state.", "The gap in r²SCAN is typically 20 to 30% too narrow, by our tests."], "caution": "Some of these results are doubtful; see the notes after them.", "values": {"electron_mass_mₑ": 1.0, "electron_masses_by_direction_mₑ": {"in the ab plane": 1.0, "along c": 1.0}, "electron_density_of_states_mass_mₑ": 0.97, "effective_density_of_conduction_states_at_300_K_per_cm3": 2.4e+19, "conduction_bottom_at": "Γ", "distance_to_the_next_conduction_band_eV": 0.97, "hole_mass_mₑ": 3.3, "hole_masses_by_direction_mₑ": {"in the ab plane": 3.8, "along c": 2.6}, "hole_density_of_states_mass_mₑ": 8.6, "effective_density_of_valence_states_at_300_K_per_cm3": 6.3e+20, "valence_top_at": "zone-boundary point k = (0.5, 0, 0.5)", "distance_to_the_next_valence_band_eV": 0.17}, "structure": {"cell": {"a": 5.402, "c": 24.955}, "sites": [["Ca", "3a", 0, 0, 0], ["In", "6c", 0, 0, 0.4215], ["As", "6c", 0, 0, 0.2394], ["O", "3b", 0, 0, 0.5], ["O", "18f", -0.0022, 0.2864, 0.2748]], "relaxed_in": "r²SCAN", "starting_structure": "a guess, made by putting other elements into a known structure and scaling its cell"}, "ground_state": {"method": "r²SCAN", "program": "dft", "energy_above_hull_meV_per_atom": 154, "magnetic_order": "none"}, "notes_on_the_results": {"notes": ["HSE06 puts the valence top at Γ, so the holes' masses may differ from these."]}, "run_times": {"this_property": ["r²SCAN single point with band energies (12 atoms, 49 k-points, bands at 35 k-points): 14 s on 4 vCPUs (AMD EPYC).", "r²SCAN single point with band energies, 4 runs (12 atoms, 49 k-points): from 15 s to 26 s (both of those: bands at 320 k-points) on 16 vCPUs (AMD EPYC), summing to 84 s.", "BoltzTraP2, band interpolation and Boltzmann transport (12 atoms, 3 bands, 469 irreducible k-points): 5 s on 4 vCPUs (Intel Xeon).", "Together these used 24 vCPU-minutes."]}}